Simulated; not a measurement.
{"series": "Pairs of N on a site of O with a defect on a site of Zn in wurtzite ZnO, at the charge -1", "what_changes": "the partner", "about": "These values are gathered from the members' own records, and the series may have further members that aren't given here. A pair of members is compared in the methods that have both. The methods disagree on it if two put it in opposite orders, each by more than any stated margin, and it's otherwise too close to tell if one is within that margin. Signs are counted likewise. A percentage is null where the mean size is within the margin. Agreement between methods doesn't show that they're right.", "quantities": [{"quantity": "the relaxation volume with the Fermi level tied to the valence band's edge, in Å³", "methods_and_checks": ["Plane-wave PAW DFT, from supercells' stresses, with each method on its own lattice. Against measurements, and as a share of their mean size, HSE06 missed the volumes of 12 dopants in Si, Ge, GaAs and diamond by 20% on average, the pressure shifts of 16 levels in Si, Ge, GaAs and InP by 19%, and the traceless dipoles of 6 defects in Si and diamond by 26%, with every clear sign right. Most of those levels' shifts are largely the band's own. No other host was checked, and so no oxide or nitride."], "members": [{"member": "Ag on a site of Zn", "HSE06": 7.9, "DD-r²SCAN": 7.8, "r²SCAN": 6.9}, {"member": "Cu on a site of Zn", "HSE06": 0.5, "DD-r²SCAN": 0.4, "r²SCAN": -0.3}, {"member": "Li on a site of Zn", "HSE06": -0.6, "DD-r²SCAN": -0.8, "r²SCAN": -1.7}, {"member": "Na on a site of Zn", "HSE06": 6.7, "DD-r²SCAN": 6.3, "r²SCAN": 5.7}], "agreement": {"margin": 0.7, "all methods": {"on_each_member's_sign": {"agree": 2, "disagree": 0, "too_close_to_tell": 2}, "on_each_pair's_order": {"agree": 6, "disagree": 0}}, "DD-r²SCAN against HSE06": {"on_each_member's_sign": {"agree": 2, "disagree": 0, "too_close_to_tell": 2}, "on_each_pair's_order": {"agree": 6, "disagree": 0}, "mean_difference": -0.2, "mean_absolute_difference_as_percent_of_the_mean_size": 5.1, "mean_absolute_difference_in_changes_between_members_as_percent_of_their_mean_size": 3.2}, "r²SCAN against HSE06": {"on_each_member's_sign": {"agree": 2, "disagree": 0, "too_close_to_tell": 2}, "on_each_pair's_order": {"agree": 6, "disagree": 0}, "mean_difference": -0.975, "mean_absolute_difference_as_percent_of_the_mean_size": 24.8, "mean_absolute_difference_in_changes_between_members_as_percent_of_their_mean_size": 2.8}}}]}